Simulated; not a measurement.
{"formula": "RaCu3O4", "space_group": "Cmmm", "property": "magnetic ground state among collinear orders", "method": {"name": "r²SCAN", "program": "dft", "known_error": "On insulators without a U in our tests, it told rightly whether a magnet has a net moment or is an antiferromagnet in 124 of 135, missed measured ordered moments by 0.4 μB on average, and gave an order to 9 of 22 that really have none."}, "notes": ["The moments are spins alone, and a site's is that within a sphere whose radius is about 0.4 of its atom's shortest bond.", "A label such as Cu1 counts that element's sites, in the structure's order.", "The values with spin–orbit coupling rest on a further run, with no atom moved and the spins started along c. All the others leave it out.", "Nearly all the compounds of Ra from which the hull is built are copies of like elements' compounds, so a missing competing phase is likelier than usual."], "caution": "Some of these results are doubtful; see the notes after them.", "values": {"magnetic_order": "antiferromagnetic", "kind_of_order_is_decided_in_this_method": false, "net_moment_μB_per_formula_unit": 0.0, "site_moments_μB": {"Cu1": [0.48, -0.48], "Cu2": [0.56, -0.56], "O": [0.1, -0.1]}, "with_spin_orbit": {"sizes_of_spin_moments_μB": {"Cu": 0.54}}, "without_it_on_the_same_k_points": {"sizes_of_spin_moments_μB": {"Cu": 0.54}}, "list_of_orders": [{"order": "spins opposed in none of the Cu2–Cu2 pairs at 2.76 Å, all of the Cu1–Cu2 pairs at 2.79 Å, all at 3.87 Å and all of the Cu1–Cu1 pairs at 4.17 Å", "energy_meV_per_magnetic_atom": -1.1}, {"order": "the ground state's order (spins opposed in all of the Cu2–Cu2 pairs at 2.76 Å, none of the Cu1–Cu2 pairs at 2.79 Å, all at 3.87 Å and all of the Cu1–Cu1 pairs at 4.17 Å)", "energy_meV_per_magnetic_atom": -0.6}, {"order": "spins opposed in none of the Cu2–Cu2 pairs at 2.76 Å, all of the Cu1–Cu2 pairs at 2.79 Å, all at 3.87 Å and none of the Cu1–Cu1 pairs at 4.17 Å", "energy_meV_per_magnetic_atom": 0}]}, "structure": {"cell": {"a": 5.529, "b": 10.987, "c": 4.164}, "sites": [["Ra", "2a", 0, 0, 0], ["Cu", "2c", 0.5, 0, 0.5], ["Cu", "4j", 0, 0.2469, 0.5], ["O", "8q", 0.2409, 0.3713, 0.5]], "relaxed_in": "r²SCAN", "starting_structure": "a guess, made by putting other elements into another crystal's structure, with its cell estimated from like compounds, by learned potentials and a fit to DFT's volumes"}, "ground_state": {"method": "r²SCAN", "program": "dft", "energy_above_hull_meV_per_atom": 1}, "notes_on_the_results": {"notes": ["By their coarse meshes of k-points, the list's energies can be several meV off.", "The magnetic order is undecided, since the lowest states are too close to rank with confidence. One of them has a net moment of 1.0 μB per formula unit, and the values are for another. Spins are opposed in all of the Cu2–Cu2 pairs at 2.77 Å and in none of the Cu1–Cu2 pairs at 2.78 Å. The pairs that O bridges at over 140° are Cu–O–Cu at 3.87 Å (176°), all opposed.", "This is the lowest state found from 15 collinear starts. The list's distances and energies, per Cu, are from rougher runs with fewer k-points, on the structure relaxed from parallel spins. With the two compared states relaxed and with the full k-points, this state lies 0.6 meV per Cu below the state that parallel spins led to. The order that is lowest in the list has no final run to set against this one, so the pattern of the opposed spins is in doubt. Some spins of a parallel start turned over by themselves, so there is no relaxed parallel state to compare with. The gap depends on the order: in r²SCAN and on the same k-points, another state, with a net moment of 1.0 μB per formula unit, has a gap that is 0.16 eV narrower. The list leaves out further states, from +0.7 up.", "Without a U, the gap in r²SCAN of a compound with moments on an open d shell can be several times too narrow."]}}